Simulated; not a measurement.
{"formula": "YAgS2", "space_group": "Pnma", "property": "orbital make-up of the electronic states", "method": {"name": "r²SCAN, with Löwdin's projections of the states", "program": "our DFT code", "known_error": "In our tests on 61 crystals, our DFT code and VASP agreed within 0.05 eV on a centre and 1 point on a share nine times in ten, but another choice of orbitals often changes a share by 10 to 60% of itself, and typically moves a centre by 0.1 eV, or by 0.3 for an early metal's d and 0.7 for a metal's p."}, "notes": ["Our DFT code projects the states on free atoms' orbitals, made orthogonal by Löwdin's method, and our own script averages over energy, so counts and shares are approximate.", "A shell's centre is the mean energy of the middle 80% of its filled states, over all its element's atoms, and its marks are the means around their 10% and 90% points. Its count includes its share of the bonds, so a formally empty shell has one too.", "Energies are from the valence-band top, and states are counted down to −12 eV, or −17 for Y 4d and S 3p. A shell may have gaps between its marks, so its centre is a mean and needn't be a level. Weight in a distant band can pull a mark far out, and the centre too.", "The shares of the highest filled and the lowest empty state are means over any states that are degenerate with them. Those within 0.3 eV can differ, since a flatter band nearby can outweigh that state.", "The rest of the states lies in shells that aren't named, such as most elements' outer s, or in no orbital, as between the atoms. At the lowest empty state it is so large that the named shells are a poor description. Most metals' empty p shells aren't projected on, so their neighbours' counts and shares take in part of that weight.", "The d shell of Y is wide enough to take in part of the neighbours' states, so its weight in the filled states can be too high.", "The remaining notes are on the crystal's structure and ground state.", "r²SCAN puts Cu's and Ag's filled d levels too high, so such a compound's gap is typically 0.6 to 1.1 eV too narrow, and can close."], "values": {"filled_shells": {"Ag 4d": {"electrons_per_atom": 9.8, "centre_eV": -3.19, "lower_mark_eV": -4.3, "upper_mark_eV": -1.3}, "Y 4d": {"electrons_per_atom": 1.7, "centre_eV": null, "lower_mark_eV": null, "upper_mark_eV": -1.1}, "S 3p": {"electrons_per_atom": 4.9, "centre_eV": -2.38, "lower_mark_eV": -4.3, "upper_mark_eV": -0.7}}, "shares_within_0.3_eV_of_the_valence_band_top_percent": {"S 3p": 67, "Ag 4d": 23, "Y 4d": 4, "the rest": 6}, "shares_within_0.3_eV_of_the_conduction_band_bottom_percent": {"Y 4d": 67, "S 3p": 7, "Ag 4d": 2, "the rest": 25}, "shares_of_the_highest_filled_state_percent": {"S 3p": 68, "Ag 4d": 22, "Y 4d": 4, "the rest": 7}, "shares_of_the_lowest_empty_state_percent": {"Y 4d": 14, "S 3p": 11, "Ag 4d": 2, "the rest": 73}}, "structure": {"cell": {"a": 13.459, "b": 4.059, "c": 6.684}, "sites": [["Ag", "4c", 0.0718, 0.25, 0.0792], ["Y", "4c", 0.363, 0.25, 0.0108], ["S", "4c", 0.0369, 0.25, 0.713], ["S", "4c", 0.2205, 0.25, 0.301]], "relaxed_in": "r²SCAN", "starting_structure": "a guess, made by putting other elements into another crystal's structure, and relaxing or resizing it with learned potentials"}, "ground_state": {"method": "r²SCAN", "program": "our DFT code", "energy_above_hull_meV_per_atom": 0, "magnetic_order": "none"}, "notes_on_the_results": {"notes": ["Part of Y 4d lies far down, among the s bands, which pull its lower mark down to −11.8 eV, and can pull its centre too, which comes out at −3.60 eV, so neither is given as a value."]}, "run_times": {"this_property": ["Our DFT code, r²SCAN single point with density of states (16 atoms, 72 k-points, 630-point k-mesh for the density of states): 30 s on 16 vCPUs (AMD EPYC)."]}}